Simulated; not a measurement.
{"property": "nucleation of a metal on a surface: a small cluster, flat against heaped", "metal": "In", "atoms": 3, "substrate": "bare AlN(10-10)", "series": ["In clusters on bare AlN(10-10), by the number of atoms", "Clusters of 3 atoms on bare AlN(10-10), by the metal", "Clusters of 3 In atoms, by the substrate"], "slab": "The slab was cut from the bulk crystal, with 4 bilayers and a bare, relaxed back. The lowest 2 are held. Its cell has 96 atoms.", "method": "Plane-wave PAW DFT, with a dipole correction, a 2×2 k-mesh and 0.03 eV of Gaussian smearing, from which the energies are extrapolated to none. r²SCAN+rVV10 (cutoff 510 eV) chose the structures. PBEsol (510 eV) and rev-vdW-DF2 (510 eV) relaxed those again wherever they give a value, with no wider search. All are on r²SCAN+rVV10's lattice. In the DFT code each final energy had a search for lower electronic states with collinear spins, which doesn't try every magnetic order. There is no spin–orbit, zero-point or thermal term, and no vibrations were calculated. The free atom is in each method's lowest state, which needn't be the real atom's.", "search": "The learned potentials PET-MAD-S v1.6.0 and PET-OMat-S v1.0.0 (with D3) and a third one relaxed 370 random, grown and altered starts, and any that split or came within 4.3 Å of its periodic image was dropped. r²SCAN+rVV10 at 450 eV on a 1×1 k-mesh shifted off Γ began to relax 17 of their low structures, and went on with 6, of which 2 had the full settings. A potential also chose some of the relaxations' steps, but every structure here ends on DFT's own forces (at most 0.06 eV/Å, or 0.08 in the other relaxed methods).", "definitions": "A cluster is heaped if an atom sits on top of others, or stands over 1.2 Å above one and clearly further from the slab, so an upright one counts. Any other is called flat, and can be tilted, puckered or even three-dimensional. Either may be a saddle. One under which a bond of the slab has parted counts apart, as reacted. Reactions, alloying and defects weren't searched for. But for their difference, the energies are of the lower of flat and heaped, and a positive binding is a gain.", "known_errors": "This method missed our own marks against measurements. In r²SCAN+rVV10, dimers' binding on metals had a median error of 47% (0.09 eV; always guessing the measured median gives 34%), too strong in 6 of 14, with the right sign in 10 of 11 changes over 0.1 eV. Lone atoms' binding, nearly all on metals, had a median error of 26% (0.53 eV; always guessing the measured median gives 15%), too strong in 21 of 26, with the right sign in 48 of 62 changes over 0.1 eV. Whether the flat cluster of six is the lower gave the observed wetting in 50 of 59 pairs, and wrongly said 'wets' in 9 and 'does not wet' in 0, while guessing that metals alone are wetted gets 50. No nitride, silica or passivated face was among these. A search of twice the effort from another seed, on 25 random pairs of this sort, ended over 0.1 eV lower for 8 of 129 structures and as much higher for 1 (by at most 1.2 eV, or 11% of that one's binding against free atoms). It found 6 forms that the first hadn't, and missed 3. With a denser mesh (and a metal one layer thicker) or a wider sheet, the binding per atom of 12 clusters of four against free atoms moved by at most 0.09 eV (2%). Heaped less flat moved by at most 0.11 eV (10% of its mean size), but for one case whose new search missed the lowest heap, by 2.0 eV.", "doubts": ["Some of these results are doubtful; see the notes after them."], "energies_eV": {"heaped less flat, for the whole cluster (positive if flat is lower)": {"r²SCAN+rVV10": 1.04, "PBEsol": 0.96}, "binding per atom, against lone adatoms": {"r²SCAN+rVV10": 0.27, "PBEsol": 0.38, "rev-vdW-DF2": 0.28}, "binding of the last atom, against a lone adatom": {"r²SCAN+rVV10": 0.65, "PBEsol": 0.68, "rev-vdW-DF2": 0.61}, "binding per atom, against free atoms": {"r²SCAN+rVV10": 2.47, "PBEsol": 2.43, "rev-vdW-DF2": 2.27}}, "agreement_on_the_sign": {"heaped less flat, for the whole cluster (positive if flat is lower)": "all 2 methods agree", "binding per atom, against lone adatoms": "all 3 methods agree"}, "changes_of_form": ["In rev-vdW-DF2 the heaped cluster became flat."], "structures_in_r²SCAN+rVV10": {"surface_cell_ang": [[10.56, 0.0], [-4.69, 8.77]], "flat": {"shape": "planar", "raised_atoms": 0, "distances_between_neighbours_ang": [2.89, 3.33], "each_atom's_nearest_in_the_slab_ang": ["Al 2.78, N 2.93, Al 3.15", "N 2.33", "N 2.28"], "heights_over_the_clean_slab's_highest_atom_but_H_ang": [2.42, 2.0, 2.13], "largest_move_of_a_slab_atom_but_H_ang": 0.27, "bader_charge_e": 0.34, "atoms'_Hirshfeld_moments_muB": [0.2, 0.0, 0.3], "moment_of_the_cell_muB": 1.0, "highest_filled_and_lowest_empty_level_on_the_mesh_from_the_vacuum_eV": [-4.33, -3.33], "binding_within_the_cluster_lifted_off_and_frozen_eV": 2.73, "binding_of_that_frozen_cluster_to_the_slab_eV": 4.66, "distance_to_its_periodic_image_ang": 4.7, "atoms_from_its_middle_ang": ["In 0.88 0.66 0.23", "In -1.64 2.01 -0.18", "In 0.76 -2.66 -0.05"], "nearest_slab_atoms_ang": ["N 0.95 -3.54 -2.15", "N -1.39 0.85 -2.19", "Al 2.17 0.67 -2.23", "Al -2.88 3.60 -2.13", "N 1.30 2.27 -2.18", "Al -0.52 -0.76 -2.22", "Al -0.30 2.09 -3.05", "Al 2.04 -2.29 -3.02", "N -1.22 3.75 -3.04"]}, "heaped": {"shape": "planar", "raised_atoms": 1, "distances_between_neighbours_ang": [2.91, 3.09, 3.1], "each_atom's_nearest_in_the_slab_ang": ["N 2.35", "N 2.28", "N 4.68"], "heights_over_the_clean_slab's_highest_atom_but_H_ang": [2.02, 2.23, 4.55], "largest_move_of_a_slab_atom_but_H_ang": 0.29, "bader_charge_e": 0.16, "atoms'_Hirshfeld_moments_muB": [0.1, 0.3, 0.2], "moment_of_the_cell_muB": 1.0, "highest_filled_and_lowest_empty_level_on_the_mesh_from_the_vacuum_eV": [-4.24, -3.67], "binding_within_the_cluster_lifted_off_and_frozen_eV": 3.09, "binding_of_that_frozen_cluster_to_the_slab_eV": 3.26, "distance_to_its_periodic_image_ang": 7.5, "atoms_from_its_middle_ang": ["In -1.54 0.34 -0.91", "In 1.55 0.25 -0.70", "In -0.01 -0.59 1.62"], "nearest_slab_atoms_ang": ["N 1.57 0.60 -2.95", "N -1.14 -0.84 -2.91", "Al -2.69 1.98 -2.85", "Al 2.46 -1.02 -3.02", "Al -0.08 0.43 -3.79", "Al -2.83 -1.03 -3.73", "N -0.98 2.08 -3.77"]}}, "lone_adatom": {"binding_against_the_free_atom_eV": {"r²SCAN+rVV10": 2.19, "PBEsol": 2.05, "rev-vdW-DF2": 1.99}, "in_r²SCAN+rVV10": {"each_atom's_nearest_in_the_slab_ang": ["N 2.32"], "heights_over_the_clean_slab's_highest_atom_but_H_ang": [2.11], "largest_move_of_a_slab_atom_but_H_ang": 0.24, "bader_charge_e": 0.25, "atoms'_Hirshfeld_moments_muB": [0.5], "moment_of_the_cell_muB": 1.0, "highest_filled_and_lowest_empty_level_on_the_mesh_from_the_vacuum_eV": [-4.27, -2.88]}}, "free_atom's_unpaired_electrons": {"r²SCAN+rVV10": 1.0, "PBEsol": 1.0, "rev-vdW-DF2": 1.0, "HSE06+D3(BJ)": 1.0}, "clean_slab_in_r²SCAN+rVV10": {"band_edges_from_the_vacuum_on_a_2x2_mesh_through_Gamma_eV": [-5.83, -2.68]}, "other_runs": "Those of the lone adatom, the clean slab and the other references are in this pair's record of two atoms, and each smaller cluster's in its own.", "notes_on_the_results": {"doubts": ["The program questioned the state or energy of the lone adatom in HSE06+D3(BJ) (dispersion_reference_change)."]}, "run_times": ["relaxations with a learned potential, and not DFT, 4 runs (99 atoms): 1 to 17 s each on one shared H100.", "search for a cluster's structures on the learned potential PET-MAD-S v1.6.0 (99 atoms): 381 s on 8 vCPUs (Intel Xeon).", "search for a cluster's structures on the learned potential PET-OMat-S v1.0.0 (99 atoms): 277 s on 8 vCPUs (Intel Xeon).", "r²SCAN+rVV10 points of a first look at a cluster, in the DFT code, 10 runs (99 atoms): 69 to 193 s each on 8 vCPUs (AMD EPYC, AMD EPYC 9755, Intel Xeon).", "r²SCAN+rVV10 points of a first look at a cluster (first steps chosen on PET-MAD-S v1.6.0, corrected to them), in the DFT code, 5 runs (99 atoms): 99 to 199 s each on 8 vCPUs (AMD EPYC 9755, Intel Xeon).", "r²SCAN+rVV10 points of a first look at a cluster (first steps chosen on PET-OMat-S v1.0.0, corrected to them), in the DFT code, 2 runs (99 atoms): 76 to 258 s each on 8 vCPUs (Intel Xeon).", "r²SCAN+rVV10 points that relax a cluster (first steps chosen on PET-MAD-S v1.6.0, corrected to them), in the DFT code, 3 runs (99 atoms): 93 to 326 s each on 8 vCPUs (AMD EPYC 9755, Intel Xeon).", "r²SCAN+rVV10 points that relax a cluster, in the DFT code, 2 runs (99 atoms): 42 to 93 s each on 8 vCPUs (AMD EPYC 9755, Intel Xeon).", "r²SCAN+rVV10 points that relax a cluster, with the search for lower states (first steps chosen on PET-MAD-S v1.6.0, corrected to them), in the DFT code, 2 runs (99 atoms): 292 to 436 s each on 16 vCPUs (Intel Xeon).", "PBEsol points that relax a cluster, with the search for lower states (first steps chosen on PET-MAD-S v1.6.0, corrected to them), in the DFT code, 2 runs (99 atoms): 175 to 188 s each on 16 vCPUs (AMD EPYC, AMD EPYC 9755).", "rev-vdW-DF2 points that relax a cluster, with the search for lower states (first steps chosen on PET-MAD-S v1.6.0, corrected to them), in the DFT code, 2 runs (99 atoms): 396 to 612 s each on 16 vCPUs (Intel Xeon, Intel Xeon 6975P-C).", "r²SCAN+rVV10 single points of a cluster lifted off its slab, with the search for lower states, in the DFT code, 2 runs (3 atoms): 132 to 263 s each on 8 vCPUs (Intel Xeon)."]}